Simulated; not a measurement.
{"formula": "CaAu2F8", "space_group": "Pnnm", "property": "effective masses", "method": {"name": "r²SCAN without spin–orbit coupling or phonons, as the bare bands' conductivity masses, averaged over each edge's carriers at 300 K", "program": "The DFT code and BoltzTraP2 26.3.1"}, "notes": ["A carrier's mass is the harmonic mean over directions.", "The distance to the next band is the least at one k-point, among the states within 0.1 eV of the edge.", "Spin–orbit coupling on its heavy atoms can change the masses markedly.", "Coordinates of k are in the reciprocal axes of the conventional cell.", "The remaining notes are on the crystal's structure and ground state.", "In our tests on compounds of Rh, Ir, Pd, Pt or Au with oxygen or a halogen, the gap in r²SCAN was typically 30 to 50% narrower than HSE06's, which may itself be too wide.", "With spin–orbit coupling a gap in r²SCAN is usually too narrow, so it needn't be nearer the real one than the gap without."], "caution": "Some of these results are doubtful; see the notes after them.", "structure": {"cell": {"a": 5.538, "b": 10.962, "c": 5.667}, "sites": [["Ca", "2a", 0, 0, 0], ["Au", "4g", 0.1868, 0.3073, 0], ["F", "8h", 0.1559, 0.1776, 0.2281], ["F", "8h", 0.2146, 0.432, 0.2394]], "relaxed_in": "r²SCAN", "starting_structure": "a guess, made by putting other elements into another crystal's structure, and relaxing or resizing it with learned potentials"}, "values": {"electron_mass_mₑ": 6.1, "electron_masses_by_direction_mₑ": {"along c": 2.4, "along b": 19, "along a": 35}, "electron_density_of_states_mass_mₑ": 12, "effective_density_of_conduction_states_at_300_K_per_cm3": 1e+21, "conduction_bottom_at": "near k = (0.03, 0, 0.42)", "distance_to_the_next_conduction_band_eV": 0.0, "hole_mass_mₑ": 12, "hole_masses_by_direction_mₑ": {"along c": 6.6, "along b": 17, "along a": 30}, "hole_density_of_states_mass_mₑ": 23, "effective_density_of_valence_states_at_300_K_per_cm3": 2.7e+21, "valence_top_at": "near k = (0.03, 0, 0.42)", "distance_to_the_next_valence_band_eV": 0.0}, "ground_state": {"method": "r²SCAN", "program": "dft", "energy_above_hull_meV_per_atom": 28, "magnetic_order": "none"}, "notes_on_the_results": {"notes": ["The remaining notes are on the crystal's structure and ground state.", "The crystal's relaxation began in space group P2_1/c with 22 atoms in the primitive cell, and ended within 0.03 Å of the higher symmetry of space group Pnnm.", "The crystal lies 28 meV per atom above another structure of this formula, one built by analogy with a form of CdAu₂F₈, in space group P4/mcc."], "on_the_method": {"known_error": "We have no test on bands as narrow as its electrons' and holes', whose masses depend strongly on the functional, and whose real carriers often hop as small polarons."}}, "run_times": {"this_property": ["r²SCAN single point with band energies, 5 runs (22 atoms, 36 k-points): from 9 s (bands at 54 k-points) to 29 s (bands at 320 k-points) on 16 vCPUs (AMD EPYC), summing to 1.8 min.", "r²SCAN single point with band energies (22 atoms, 36 k-points, bands at 2 k-points): 13 s on 4 vCPUs (AMD EPYC).", "BoltzTraP2, band interpolation and Boltzmann transport (22 atoms, 16 bands, 565 irreducible k-points): 7 s on 4 vCPUs (Intel Xeon).", "Together these used 29 vCPU-minutes."]}}